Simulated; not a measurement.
{"formula": "AuIrS4", "space_group": "P2/m", "property": "effective masses", "method": {"name": "r²SCAN without spin–orbit coupling or phonons, as the bare bands' conductivity masses, averaged over each edge's carriers at 300 K", "program": "The DFT code and BoltzTraP2 26.3.1"}, "notes": ["A carrier's mass is the harmonic mean over directions.", "The distance to the next band is the least at one k-point, among the states within 0.1 eV of the edge.", "Spin–orbit coupling on its heavy atoms can change the masses markedly.", "Coordinates of k are in the reciprocal axes of the conventional cell."], "caution": "Some of these results are doubtful; see the notes after them.", "structure": {"cell": {"a": 4.545, "b": 3.564, "c": 7.016, "beta": 91.59}, "sites": [["Au", "1a", 0, 0, 0], ["Ir", "1f", 0, 0.5, 0.5], ["S", "2m", 0.3108, 0, 0.4078], ["S", "2n", 0.1973, 0.5, 0.8167]], "relaxed_in": "r²SCAN", "starting_structure": "a guess, made by putting other elements into another crystal's structure, and relaxing or resizing it with learned potentials"}, "values": {"electron_mass_mₑ": 0.54, "electron_masses_by_direction_mₑ": {"along b": 0.33, "at 12° from [10−1]": 0.47, "at 12° from [101]": 2.3}, "electron_density_of_states_mass_mₑ": 2.0, "effective_density_of_conduction_states_at_300_K_per_cm3": 7.3e+19, "conduction_bottom_at": "near k = (0.33, 0.25, −0.33)", "distance_to_the_next_conduction_band_eV": 1.0, "hole_mass_mₑ": 0.78, "hole_masses_by_direction_mₑ": {"along b": 0.57, "at 5° from [10−1]": 0.65, "at 20° from [101]": 1.8}, "hole_density_of_states_mass_mₑ": 0.89, "effective_density_of_valence_states_at_300_K_per_cm3": 2.1e+19, "valence_top_at": "zone-boundary point k = (0.5, 0, −0.5)", "distance_to_the_next_valence_band_eV": 0.73}, "ground_state": {"method": "r²SCAN", "program": "dft", "energy_above_hull_meV_per_atom": 0, "magnetic_order": "none"}, "notes_on_the_results": {"notes": ["The gap of these bands, 0.62 eV, is well under HSE06's with spin–orbit coupling, 1.17, so their edges may be other states than the real ones, or have other shapes.", "The remaining notes are on the crystal's structure and ground state.", "At its size, the gap in r²SCAN is typically 20 to 40% too narrow, by our tests, and can be under half the real one."], "on_the_method": {"known_error": "These bands' gap is far from HSE06's, which our tests don't cover, and a light band's mass can then be off by a factor of two or more."}}, "run_times": {"this_property": ["r²SCAN single point with band energies, 4 runs (6 atoms, 180 k-points): from 14 s (bands at 1 k-point) to 25 s (bands at 285 k-points) on 4 vCPUs (Intel Xeon), summing to 86 s.", "r²SCAN single point with band energies, 2 runs (6 atoms, 180 k-points, bands at 320 k-points): 9 to 10 s each on 16 vCPUs (Intel Xeon).", "BoltzTraP2, band interpolation and Boltzmann transport (6 atoms, 2 bands, 629 irreducible k-points): 8 s on 4 vCPUs (AMD EPYC).", "Together these used 11 vCPU-minutes."]}}